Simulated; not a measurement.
{"formula": "Ba5Ga4Te4S7", "space_group": "Imm2", "property": "band gap", "method": {"name": "HSE06, without phonons or spin–orbit coupling, but for the values that name the coupling", "program": "dft", "known_error": "In our tests on 150 semiconductors to which it gave 1 to 4 eV, HSE06 missed the measured gap by 0.3 eV on average, and was up to about 1 eV too narrow in ionic ones."}, "notes": ["The change that spin–orbit coupling makes to the gap is from HSE06 made self-consistent with it.", "In our tests on 16 gaps under 4 eV, HSE06 with the coupling was 0.2 eV narrower than measured on average, and it can be 1 eV narrower in an ionic crystal.", "Coordinates of k are in the reciprocal axes of the conventional cell."], "values": {"band_gap_eV": 1.92, "gap_type": "direct", "valence_top_at": "Γ", "conduction_bottom_at": "Γ", "least_direct_gap_eV": 1.92, "band_gap_with_spin_orbit_eV": 1.84, "least_direct_gap_with_spin_orbit_eV": 1.84}, "structure": {"cell": {"a": 4.27, "b": 39.078, "c": 7.059}, "sites": [["Ba", "2a", 0, 0, 0], ["Ba", "4d", 0, 0.1123, 0.1561], ["Ba", "4d", 0, 0.1909, 0.6499], ["Ga", "4d", 0, 0.3083, 0.6451], ["Ga", "4d", 0, 0.4483, 0.012], ["Te", "4d", 0, 0.0841, 0.6527], ["Te", "4d", 0, 0.2329, 0.1396], ["S", "2b", 0, 0.5, 0.1639], ["S", "4d", 0, 0.3432, 0.8953], ["S", "4d", 0, 0.3448, 0.4012], ["S", "4d", 0, 0.4485, 0.6913]], "relaxed_in": "r²SCAN+rVV10", "starting_structure": "a guess, made by putting other elements into another crystal's structure, and relaxing or resizing it with learned potentials"}, "ground_state": {"method": "r²SCAN+rVV10", "program": "dft", "energy_above_hull_meV_per_atom": 0, "band_gap_eV": 1.44, "band_gap_with_spin_orbit_eV": 1.38, "magnetic_order": "none"}, "notes_on_the_results": {"notes": ["The valence bands are as high at the zone-boundary point k = (0, 1, 0), to within 0.01 eV."]}, "run_times": {"this_property": ["HSE06 single point with band energies (20 atoms, 48 k-points, bands at 4 k-points): 83 s on 32 vCPUs (AMD EPYC).", "HSE06 single point with band energies (20 atoms, 15 k-points, bands at 1 k-point): 41 s on 16 vCPUs (AMD EPYC).", "HSE06+SOC single point with band energies (20 atoms, 15 k-points, bands at 1 k-point): 3.8 min on 32 vCPUs (AMD EPYC).", "Together these used 2.9 vCPU-hours."]}}